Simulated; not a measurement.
{"material": "R-3m CaCN₂(01-12) on R-3m B₆O(01-12)", "family": "junctions of semiconductors and insulators", "design": {"substrate": "B6O", "film": "CaCN2", "fit": 1}, "method": "One abrupt interface between two stoichiometric slabs in vacuum, at 0 K, with the film strained to the substrate. Indices are on the axes of each space group's standard setting. Each crystal was relaxed beforehand in r²SCAN+rVV10 in VASP. The learned potential PET-MAD ranked its faces and endings, and with D3 chose the arrangement, and but for magnetic metals and some other magnets set the film's thinning and inner displacements and each slab's far face, which DFT holds as they are. r²SCAN+rVV10 in our DFT code (PAW, 480 eV, dipole correction) relaxed up to 6 Å on each side of the interface, and the same atoms of each slab alone, for up to three pairs of endings. The values are those of the pair with the highest work of separation less the cost of its two cuts, which is the potential's less what the bare slabs gain in DFT. Band edges are those of the unstrained bulk crystals in HSE06, plus any spin–orbit shift from r²SCAN in VASP, lined up by the atoms' potentials in each slab's middle, and followed to the interface along any field there.", "check_against_measurements": {"summary": "The valence offsets were compared with published measurements on 103 pairs, whatever face was measured, and the conduction offsets on 40, many of them derived from measured gaps. They were 0.91 and 0.93 eV off (root mean square). Half of the valence offsets were within 0.38 eV, but 19 missed by over 1 eV, and the worst by 3.9 eV. Sorted afterwards, those with a face that is said to be made neutral by a partly filled plane, or with a warning of a field, did no better than predicting no change, and those with a gap of over 6 eV were about 1.2 eV off. The work and the dipole are unchecked. About a fifth of the library was added after this comparison: most of its magnets, ordered alloys and semimetals, every crystal of over 24 atoms, and those with Pr, Nd or a noble gas.", "properties": {"valence offset": {"bar": "missed, with a mean error in a change of 0.92 eV, against a bar of 0.35 and 1.76 for predicting no change", "least_change_taken_as_resolved": "0.95 eV"}, "conduction offset": {"bar": "missed, with a mean error in a change of 0.70 eV, against a bar of 0.35 and 1.42 for predicting no change", "least_change_taken_as_resolved": "0.95 eV"}}}, "known_limit": "Our DFT code often warns that a k-mesh, which is shifted off Γ, lacks the crystal's symmetry. For 107 bulk crystals with that warning, the HSE06 gaps were within 0.1 eV of VASP's. Its effect on the slabs is untested.", "warnings": ["Nothing tests how far the two crystals would react in time, or whether this interface could be grown. Other faces, endings or oxygen contents can give very different values."], "substrate": {"formula": "B6O", "space_group": "R-3m", "lattice_lengths_A": [5.373, 5.373, 12.259], "face": "(01-12)", "cells_in_the_ending": 1, "outer_planes_before_relaxing": "B₃, O at 0.6 Å, B₂ at 1.0 Å, B₂ at 1.5 Å", "on_the_relaxed_bare_face": "each element's outermost atom lies at a depth of 0.0 Å for B and 0.5 Å for O", "hse06_gap_eV": 2.8, "r2scan_rvv10_gap_without_spin_orbit_coupling_eV": 2.11, "spin_orbit_coupling_included": false, "bare_ionisation_energy_eV": 6.37, "bare_electron_affinity_eV": 3.56}, "film": {"formula": "CaCN2", "space_group": "R-3m", "lattice_lengths_A": [3.667, 3.667, 14.834], "face": "(01-12)", "cells_in_the_ending": 1, "outer_planes_before_relaxing": "N, CaC at 0.5 Å, N at 1.0 Å, N at 2.9 Å", "on_the_relaxed_bare_face": "each element's outermost atom lies at a depth of 0.0 Å for N, 0.6 Å for C and 0.6 Å for Ca", "note": "The lattice lengths are the unstrained crystal's, and the bare levels the strained film's.", "hse06_gap_eV": 4.85, "r2scan_rvv10_gap_without_spin_orbit_coupling_eV": 3.92, "spin_orbit_coupling_included": false, "bare_ionisation_energy_eV": 5.65, "bare_electron_affinity_eV": 0.8}, "fit": "3 cells of CaCN₂(01-12) on 2 of B₆O(01-12), with [01-1-1] along [01-1-1], in 55.1 Å² and 224 atoms; the film is strained by −2.3% and −4.6% in the plane and +4.9% along its normal", "values": {"valence_offset_eV": -1.43, "conduction_offset_eV": 0.62, "work_of_separation_J_per_m2": 1.53, "shortest_distance_across_A": 1.56, "interface_dipole_eV": -2.14, "alignment": "straddling (type I), with the lower conduction edge in B₆O and the higher valence edge in B₆O"}, "standard_errors": {}, "definitions": {"valence_offset_eV": "The film's valence edge less the substrate's.", "conduction_offset_eV": "The film's conduction edge less the substrate's.", "work_of_separation_J_per_m2": "The energy to part the interface into two relaxed slabs, with the film still strained.", "shortest_distance_across_A": "The shortest distance between an atom of the substrate and one of the film.", "interface_dipole_eV": "How far joining raises the film's levels against the substrate's, from where a common vacuum level puts them."}, "search": ["the learned potential PET-MAD, with D3's dispersion, relaxed 32 placings, and has a work of separation of 2.07 J/m² for this one", "B₆O ends, before relaxing and in one cell of its face, in B₃, O at 0.6 Å, B₂ at 1.0 Å, B₂ at 1.5 Å", "CaCN₂ ends, before relaxing and in one cell of its face, in N, CaC at 0.5 Å, N at 1.0 Å, N at 2.9 Å"], "other_endings": [], "bonding": "shortest distance across 1.56 Å (N–B, the film's atom first); contacts within 1.17 times their covalent radii and 0.7 Å of both atoms' shortest: N–B 5.4 per nm² at 1.56–1.59 Å, Ca–O 3.6 per nm² at 2.31–2.53 Å, Ca–B 7.3 per nm² at 2.52–2.98 Å", "structure": {"cell_A": [[5.13, 0.0, 0.0], [0.0, 10.745, 0.0], [0.0, 0.0, 51.84]], "symbols": "B B B O B B B B B B O B B B B B B O B B B B B B O B B B B B B O B B B B B B O B B B B B B O B B B B B B O B B B B B B O B B B B B B O B B B B B B O B B B B B B O B B B B B B O B B B B B B O B B B B B B O B B B B B B O B B B B B B O B B B B B B O B B B B B B O B B B B B B O B B B N Ca C N N Ca C N N Ca C N N Ca C N N Ca C N N Ca C N N Ca C N N Ca C N N Ca C N N Ca C N N Ca C N N Ca C N N Ca C N N Ca C N N Ca C N N Ca C N N Ca C N N Ca C N N Ca C N N Ca C N N Ca C N", "substrate_atoms": 140, "positions_from_the_learned_potential_A": [[0.87, 2.69, 6.73], [2.25, 1.88, 7.0], [2.25, 3.5, 7.0], [0.12, 0.0, 7.31], [0.74, 1.2, 7.66], [0.74, 4.17, 7.66], [3.31, 2.69, 8.1], [4.96, 2.69, 8.13], [2.32, 4.12, 8.6], [2.32, 1.25, 8.6], [2.94, 0.0, 9.05], [0.78, 3.56, 9.36], [0.78, 1.81, 9.36], [2.29, 2.69, 9.61], [3.66, 0.0, 10.34], [0.05, 4.48, 10.57], [0.05, 0.9, 10.57], [3.0, 2.69, 10.93], [3.64, 3.96, 11.37], [3.64, 1.41, 11.37], [0.98, 0.0, 11.8], [2.67, 0.0, 11.84], [0.01, 1.41, 12.27], [0.01, 3.96, 12.27], [0.63, 2.69, 12.72], [3.6, 0.89, 13.06], [3.6, 4.48, 13.06], [5.11, 0.0, 13.31], [1.34, 2.69, 14.03], [2.86, 1.8, 14.28], [2.86, 3.58, 14.28], [0.69, 0.0, 14.62], [1.32, 1.27, 15.07], [1.32, 4.1, 15.07], [3.79, 2.69, 15.51], [0.35, 2.69, 15.54], [2.82, 4.1, 15.98], [2.82, 1.27, 15.98], [3.44, 0.0, 16.43], [1.28, 3.58, 16.77], [1.28, 1.8, 16.77], [2.8, 2.69, 17.02], [4.15, 0.0, 17.74], [0.54, 4.48, 17.99], [0.54, 0.89, 17.99], [3.51, 2.69, 18.33], [4.13, 3.96, 18.78], [4.13, 1.41, 18.78], [1.47, 0.0, 19.22], [3.16, 0.0, 19.25], [0.5, 1.41, 19.69], [0.5, 3.96, 19.69], [1.12, 2.69, 20.15], [4.08, 0.89, 20.48], [4.08, 4.48, 20.46], [0.47, 0.0, 20.73], [1.84, 2.69, 21.46], [3.34, 1.78, 21.7], [3.36, 3.57, 21.67], [1.16, 0.01, 22.07], [1.8, 1.28, 22.52], [1.83, 4.12, 22.45], [4.28, 2.69, 22.92], [0.83, 2.73, 22.96], [3.39, 4.15, 23.36], [3.32, 1.26, 23.44], [3.86, 0.0, 23.93], [1.85, 3.66, 24.14], [1.8, 1.91, 24.2], [3.32, 2.74, 24.34], [0.87, 8.06, 6.73], [2.25, 7.25, 7.0], [2.25, 8.87, 7.0], [0.12, 5.37, 7.31], [0.74, 6.57, 7.66], [0.74, 9.55, 7.66], [3.31, 8.06, 8.1], [4.96, 8.06, 8.13], [2.32, 9.5, 8.6], [2.32, 6.62, 8.6], [2.94, 5.37, 9.05], [0.78, 8.94, 9.36], [0.78, 7.18, 9.36], [2.29, 8.06, 9.61], [3.66, 5.37, 10.34], [0.05, 9.85, 10.57], [0.05, 6.27, 10.57], [3.0, 8.06, 10.93], [3.64, 9.33, 11.37], [3.64, 6.78, 11.37], [0.98, 5.37, 11.8], [2.67, 5.37, 11.84], [0.01, 6.78, 12.27], [0.01, 9.33, 12.27], [0.63, 8.06, 12.72], [3.6, 6.26, 13.06], [3.6, 9.86, 13.06], [5.11, 5.37, 13.31], [1.34, 8.06, 14.03], [2.86, 7.17, 14.28], [2.86, 8.95, 14.28], [0.69, 5.37, 14.62], [1.32, 6.65, 15.07], [1.32, 9.47, 15.07], [3.79, 8.06, 15.51], [0.35, 8.06, 15.54], [2.82, 9.47, 15.98], [2.82, 6.65, 15.98], [3.44, 5.37, 16.43], [1.28, 8.95, 16.77], [1.28, 7.17, 16.77], [2.8, 8.06, 17.02], [4.15, 5.37, 17.74], [0.54, 9.86, 17.99], [0.54, 6.26, 17.99], [3.51, 8.06, 18.33], [4.13, 9.33, 18.78], [4.13, 6.78, 18.78], [1.47, 5.37, 19.22], [3.16, 5.37, 19.25], [0.5, 6.78, 19.69], [0.5, 9.33, 19.69], [1.13, 8.06, 20.13], [4.1, 6.27, 20.45], [4.08, 9.86, 20.48], [0.47, 5.37, 20.7], [1.85, 8.06, 21.44], [3.37, 7.18, 21.63], [3.34, 8.96, 21.71], [1.2, 5.36, 21.98], [1.85, 6.61, 22.41], [1.79, 9.48, 22.51], [4.31, 8.04, 22.9], [0.84, 8.01, 22.94], [3.32, 9.5, 23.44], [3.39, 6.57, 23.29], [4.01, 5.38, 23.77], [1.79, 8.82, 24.18], [1.92, 7.15, 24.02], [3.29, 7.98, 24.29], [1.93, 1.49, 45.11], [3.34, 10.44, 44.49], [0.85, 1.49, 44.55], [4.88, 1.49, 43.98], [2.92, 10.44, 42.13], [4.44, 1.49, 41.55], [1.87, 10.45, 41.51], [0.82, 3.28, 40.88], [3.92, 1.53, 39.14], [0.31, 10.41, 38.5], [2.88, 1.46, 38.5], [1.84, 1.38, 37.85], [5.11, 10.49, 36.08], [1.51, 1.45, 35.43], [4.07, 10.41, 35.44], [3.04, 3.17, 34.79], [1.17, 1.53, 33.02], [2.7, 10.41, 32.37], [0.13, 1.46, 32.37], [4.23, 1.38, 31.73], [2.22, 10.34, 29.92], [3.79, 1.38, 29.45], [1.2, 10.37, 29.25], [0.14, 3.19, 28.72], [3.05, 1.38, 27.16], [4.55, 10.43, 26.17], [2.13, 1.36, 26.39], [1.21, 1.36, 25.53], [1.93, 5.07, 45.11], [3.34, 3.28, 44.49], [0.85, 5.07, 44.55], [4.88, 5.07, 43.98], [2.92, 3.28, 42.13], [4.44, 5.07, 41.55], [1.87, 3.28, 41.51], [0.82, 6.86, 40.88], [3.92, 5.11, 39.14], [0.31, 3.25, 38.5], [2.88, 5.04, 38.5], [1.84, 4.96, 37.85], [5.11, 3.32, 36.08], [1.51, 5.04, 35.43], [4.07, 3.25, 35.44], [3.04, 6.75, 34.79], [1.17, 5.11, 33.02], [2.7, 3.25, 32.37], [0.13, 5.04, 32.37], [4.23, 4.96, 31.73], [2.27, 3.24, 29.93], [3.82, 5.03, 29.35], [1.21, 3.21, 29.33], [0.23, 6.75, 28.39], [3.26, 5.0, 26.88], [4.8, 3.09, 26.43], [2.34, 4.73, 26.15], [1.38, 4.48, 25.38], [1.93, 8.65, 45.11], [3.34, 6.86, 44.49], [0.85, 8.65, 44.55], [4.88, 8.65, 43.98], [2.92, 6.86, 42.13], [4.44, 8.65, 41.55], [1.87, 6.87, 41.51], [0.82, 10.44, 40.88], [3.92, 8.7, 39.14], [0.31, 6.83, 38.5], [2.88, 8.62, 38.5], [1.84, 8.54, 37.85], [5.11, 6.91, 36.08], [1.51, 8.62, 35.43], [4.07, 6.83, 35.44], [3.04, 10.33, 34.79], [1.17, 8.7, 33.02], [2.7, 6.83, 32.37], [0.13, 8.62, 32.37], [4.23, 8.54, 31.73], [2.23, 6.79, 29.83], [3.86, 8.57, 29.37], [1.24, 6.77, 29.1], [0.17, 10.41, 28.57], [3.04, 8.71, 27.15], [4.93, 6.59, 25.92], [2.11, 8.93, 26.43], [1.22, 9.13, 25.57]], "relaxed_positions_A": [[0.87, 2.69, 6.73], [2.25, 1.88, 7.0], [2.25, 3.5, 7.0], [0.12, 0.0, 7.31], [0.74, 1.2, 7.66], [0.74, 4.17, 7.66], [3.31, 2.69, 8.1], [4.96, 2.69, 8.13], [2.32, 4.12, 8.6], [2.32, 1.25, 8.6], [2.94, 0.0, 9.05], [0.78, 3.56, 9.36], [0.78, 1.81, 9.36], [2.29, 2.69, 9.61], [3.66, 0.0, 10.34], [0.05, 4.48, 10.57], [0.05, 0.9, 10.57], [3.0, 2.69, 10.93], [3.64, 3.96, 11.37], [3.64, 1.41, 11.37], [0.98, 0.0, 11.8], [2.67, 0.0, 11.84], [0.01, 1.41, 12.27], [0.01, 3.96, 12.27], [0.63, 2.69, 12.72], [3.6, 0.89, 13.06], [3.6, 4.48, 13.06], [5.11, 0.0, 13.31], [1.34, 2.69, 14.03], [2.86, 1.8, 14.28], [2.86, 3.58, 14.28], [0.69, 0.0, 14.62], [1.32, 1.27, 15.07], [1.32, 4.1, 15.07], [3.79, 2.69, 15.51], [0.35, 2.69, 15.54], [2.82, 4.1, 15.98], [2.82, 1.27, 15.98], [3.44, 0.0, 16.43], [1.28, 3.58, 16.77], [1.28, 1.8, 16.77], [2.8, 2.69, 17.02], [4.15, 0.0, 17.74], [0.54, 4.48, 17.99], [0.54, 0.89, 17.99], [3.51, 2.69, 18.33], [4.13, 3.96, 18.78], [4.13, 1.41, 18.78], [1.47, 0.0, 19.22], [3.16, 0.0, 19.25], [0.5, 1.41, 19.69], [0.5, 3.96, 19.69], [1.12, 2.69, 20.16], [4.08, 0.89, 20.48], [4.09, 4.48, 20.47], [0.47, 0.0, 20.74], [1.84, 2.69, 21.47], [3.35, 1.79, 21.72], [3.36, 3.57, 21.69], [1.16, 0.01, 22.07], [1.8, 1.29, 22.54], [1.84, 4.12, 22.47], [4.28, 2.69, 22.93], [0.84, 2.73, 22.99], [3.39, 4.14, 23.38], [3.33, 1.28, 23.46], [3.86, 0.0, 23.94], [1.87, 3.65, 24.16], [1.82, 1.91, 24.22], [3.35, 2.74, 24.42], [0.87, 8.06, 6.73], [2.25, 7.25, 7.0], [2.25, 8.87, 7.0], [0.12, 5.37, 7.31], [0.74, 6.57, 7.66], [0.74, 9.55, 7.66], [3.31, 8.06, 8.1], [4.96, 8.06, 8.13], [2.32, 9.5, 8.6], [2.32, 6.62, 8.6], [2.94, 5.37, 9.05], [0.78, 8.94, 9.36], [0.78, 7.18, 9.36], [2.29, 8.06, 9.61], [3.66, 5.37, 10.34], [0.05, 9.85, 10.57], [0.05, 6.27, 10.57], [3.0, 8.06, 10.93], [3.64, 9.33, 11.37], [3.64, 6.78, 11.37], [0.98, 5.37, 11.8], [2.67, 5.37, 11.84], [0.01, 6.78, 12.27], [0.01, 9.33, 12.27], [0.63, 8.06, 12.72], [3.6, 6.26, 13.06], [3.6, 9.86, 13.06], [5.11, 5.37, 13.31], [1.34, 8.06, 14.03], [2.86, 7.17, 14.28], [2.86, 8.95, 14.28], [0.69, 5.37, 14.62], [1.32, 6.65, 15.07], [1.32, 9.47, 15.07], [3.79, 8.06, 15.51], [0.35, 8.06, 15.54], [2.82, 9.47, 15.98], [2.82, 6.65, 15.98], [3.44, 5.37, 16.43], [1.28, 8.95, 16.77], [1.28, 7.17, 16.77], [2.8, 8.06, 17.02], [4.15, 5.37, 17.74], [0.54, 9.86, 17.99], [0.54, 6.26, 17.99], [3.51, 8.06, 18.33], [4.13, 9.33, 18.78], [4.13, 6.78, 18.78], [1.47, 5.37, 19.22], [3.16, 5.37, 19.25], [0.5, 6.78, 19.69], [0.5, 9.33, 19.69], [1.13, 8.06, 20.15], [4.1, 6.27, 20.45], [4.09, 9.86, 20.49], [0.48, 5.37, 20.71], [1.84, 8.07, 21.45], [3.37, 7.18, 21.64], [3.34, 8.96, 21.73], [1.2, 5.37, 21.99], [1.85, 6.6, 22.41], [1.78, 9.49, 22.53], [4.3, 8.05, 22.9], [0.84, 8.01, 22.95], [3.31, 9.51, 23.46], [3.39, 6.57, 23.3], [4.01, 5.39, 23.8], [1.78, 8.82, 24.2], [1.94, 7.16, 24.01], [3.27, 7.98, 24.32], [2.0, 1.5, 45.1], [3.41, 10.46, 44.47], [0.92, 1.51, 44.54], [4.95, 1.51, 43.97], [2.99, 10.46, 42.12], [4.52, 1.51, 41.53], [1.94, 10.46, 41.49], [0.89, 3.3, 40.87], [3.99, 1.55, 39.13], [0.38, 10.43, 38.49], [2.95, 1.48, 38.49], [1.91, 1.4, 37.84], [5.18, 10.5, 36.07], [1.58, 1.47, 35.42], [4.14, 10.43, 35.42], [3.11, 3.19, 34.78], [1.24, 1.55, 33.01], [2.77, 10.43, 32.36], [0.2, 1.48, 32.36], [4.3, 1.4, 31.72], [2.24, 10.37, 29.98], [3.81, 1.41, 29.43], [1.23, 10.4, 29.29], [0.17, 3.22, 28.77], [3.04, 1.4, 27.24], [4.53, 10.49, 26.14], [2.16, 1.39, 26.43], [1.24, 1.34, 25.57], [2.0, 5.09, 45.1], [3.41, 3.3, 44.47], [0.92, 5.09, 44.54], [4.95, 5.09, 43.97], [2.99, 3.3, 42.12], [4.52, 5.09, 41.53], [1.94, 3.3, 41.49], [0.89, 6.88, 40.87], [3.99, 5.13, 39.13], [0.38, 3.26, 38.49], [2.95, 5.06, 38.49], [1.91, 4.98, 37.84], [5.18, 3.34, 36.07], [1.58, 5.05, 35.42], [4.14, 3.27, 35.42], [3.11, 6.77, 34.78], [1.24, 5.13, 33.01], [2.77, 3.26, 32.36], [0.2, 5.06, 32.36], [4.3, 4.98, 31.72], [2.3, 3.26, 29.99], [3.82, 5.05, 29.32], [1.23, 3.24, 29.38], [0.25, 6.78, 28.45], [3.29, 5.03, 26.91], [4.84, 3.11, 26.42], [2.39, 4.74, 26.16], [1.41, 4.54, 25.39], [2.0, 8.67, 45.1], [3.41, 6.88, 44.47], [0.92, 8.67, 44.54], [4.95, 8.67, 43.97], [2.99, 6.88, 42.12], [4.52, 8.67, 41.53], [1.94, 6.88, 41.49], [0.89, 10.46, 40.87], [3.99, 8.71, 39.13], [0.38, 6.85, 38.49], [2.95, 8.64, 38.49], [1.91, 8.56, 37.84], [5.18, 6.92, 36.07], [1.58, 8.64, 35.42], [4.14, 6.85, 35.42], [3.11, 10.35, 34.78], [1.24, 8.71, 33.01], [2.77, 6.85, 32.36], [0.2, 8.64, 32.36], [4.3, 8.56, 31.72], [2.25, 6.82, 29.89], [3.88, 8.59, 29.33], [1.26, 6.8, 29.16], [0.2, 10.43, 28.61], [3.0, 8.81, 27.18], [4.95, 6.57, 25.83], [2.05, 8.97, 26.48], [1.15, 9.09, 25.6]], "largest_force_eV_per_A": 0.072}, "run_times": ["structure search with the learned potential PET-MAD and D3 (224 atoms): 623 s on 16 vCPUs (Intel Xeon).", "r²SCAN+rVV10 potentials and edges of a bulk crystal in our DFT code, 2 runs (4 to 14 atoms): 4 to 5 s each on 16 vCPUs (AMD EPYC).", "HSE06 band edges of a bulk crystal in our DFT code, 2 runs (4 to 14 atoms): 8 s each on 16 vCPUs (Intel Xeon).", "r²SCAN+rVV10 relaxation of a slab in our DFT code, 3 runs (84 to 224 atoms): 93 to 556 s each on 16 vCPUs (Intel Xeon).", "r²SCAN+rVV10 single point of a slab in our DFT code, 3 runs (84 to 224 atoms): 43 to 192 s each on 16 vCPUs (Intel Xeon)."]}